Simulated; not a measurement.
{"material": "Fd-3m Pd₁₃Te₃(100) on P4₂/mnm TiO₂(100)", "family": "metals on semiconductors and insulators", "design": {"substrate": "TiO2", "film": "Pd13Te3", "fit": 1}, "method": "One abrupt interface between two stoichiometric slabs in vacuum, at 0 K, with the film strained to the substrate. Indices are on the axes of each space group's standard setting. Each crystal was relaxed beforehand in r²SCAN+rVV10 in VASP. The learned potential PET-MAD ranked its faces and endings, and with D3 chose the arrangement, and but for magnetic metals and some other magnets set the film's thinning and inner displacements and each slab's far face, which DFT holds as they are. r²SCAN+rVV10 in our DFT code (PAW, 480 eV, dipole correction) relaxed up to 6 Å on each side of the interface, and the same atoms of each slab alone, for up to three pairs of endings. The values are those of the pair with the highest work of separation less the cost of its two cuts, which is the potential's less what the bare slabs gain in DFT. Band edges are those of the unstrained bulk crystals in HSE06, plus any spin–orbit shift from r²SCAN in VASP, lined up by the atoms' potentials in each slab's middle, and followed to the interface along any field there.", "check_against_measurements": {"summary": "The barriers were compared with published measurements on 249 pairs, whatever face was measured and with a pair's two barriers related by its measured gap, and were 0.45 eV off for electrons and 0.53 for holes (root mean square), with the largest misses on wide gaps. Their differences between two substrates under one metal beat predicting none, though for electrons only narrowly without the gaps of over 5 eV, but those between two metals on one substrate didn't: they were 0.44 eV off against 0.38, though 70% of those measured at 0.2 eV or more had the right sign. The works were compared with those of 62 pairs, mostly from liquid drops on ceramics or glass and then raised by 28% (the median by which the solid metals' calculated surface energies exceed their liquids' measured surface tensions), and were 0.76 J/m² too high on average, most of all on nitrides, SiC and diamond, and their differences were worse than predicting none (1.04 against 0.54 J/m²). The dipole is unchecked. Where two metals' barriers were calculated to differ by 0.65 eV or more, the measured difference was typically a third of that, so a ranking of metals is the calculation's, and may not hold in real contacts. The 25 electron barriers that were calculated at 0.6 eV or less, with 1.5 eV or more for holes, were 0.5 eV too low on average. About a fifth of the library was added after this comparison: most of its magnets, ordered alloys and semimetals, every crystal of over 24 atoms, and those with Pr, Nd or a noble gas. Eleven electron barriers with those metals, seven of them Cr's, were then 0.77 eV off, or 0.43 without Cr on BN, which was 2.2 eV too low. Three more were stopped unfinished.", "properties": {"electron barrier": {"bar": "missed, with an error in a change of substrate of 0.63 eV, against a bar of 0.40 and 1.31 for predicting no change", "least_change_taken_as_resolved": "0.65 eV"}, "hole barrier": {"bar": "missed, with an error in a change of substrate of 0.80 eV, against a bar of 0.40 and 1.71 for predicting no change", "least_change_taken_as_resolved": "0.8 eV"}}, "failed": {"a barrier's change between two metals on one substrate": "an error of 0.44 eV, against a bar of 0.40 and 0.38 for predicting no change", "work of separation": "an error in a change of 1.04 J/m², against a bar of 0.45 and 0.54 for predicting no change"}}, "known_limit": "Against measurements of liquid metals on crystals with a gap, this method's works of separation did worse than predicting no change. They are those of ideal, clean faces, and can be many times the measured ones, above all on diamond, SiC and nitrides.", "warnings": ["Only those faces of Pd₁₃Te₃ that have small cells were tried, so it may have one of lower energy.", "Nothing tests how far the two crystals would react in time, or whether this interface could be grown. Other faces, endings or oxygen contents can give very different values."], "caution": "Some of these results are doubtful; see the notes after them.", "substrate": {"formula": "TiO2", "space_group": "P4_2/mnm", "lattice_lengths_A": [4.587, 4.587, 2.957], "face": "(100)", "cells_in_the_ending": 1, "outer_planes_before_relaxing": "O, Ti at 0.9 Å, O at 1.8 Å, O at 2.3 Å", "on_the_relaxed_bare_face": "each element's outermost atom lies at a depth of 0.0 Å for O and 1.0 Å for Ti", "hse06_gap_eV": 3.37, "r2scan_rvv10_gap_without_spin_orbit_coupling_eV": 2.21, "spin_orbit_coupling_included": false, "bare_ionisation_energy_eV": 8.38, "bare_electron_affinity_eV": 5.0}, "film": {"formula": "Pd13Te3", "space_group": "Fd-3m", "lattice_lengths_A": [12.745, 12.745, 12.745], "face": "(100)", "cells_in_the_ending": 1, "outer_planes_before_relaxing": "Pd₆Te, Pd at 0.3 Å, Pd₆Te₂ at 1.8 Å", "on_the_relaxed_bare_face": "each element's outermost atom lies at a depth of 0.0 Å for Te and 0.1 Å for Pd", "note": "The lattice lengths are the unstrained crystal's, and the bare levels the strained film's.", "bare_work_function_eV": 4.72}, "fit": "1 cell of Pd₁₃Te₃(100) on 6 of TiO₂(100), with [01-1] along [001], in 81.4 Å² and 208 atoms; the film is strained by +1.8% and −1.6% in the plane and +0.0% along its normal", "values": {"electron_barrier_eV": 0.48, "hole_barrier_eV": 2.9, "work_of_separation_J_per_m2": 0.9, "shortest_distance_across_A": 2.16, "interface_dipole_eV": -0.76}, "standard_errors": {"electron_barrier_eV": 0.2, "hole_barrier_eV": 0.2, "interface_dipole_eV": 0.2}, "definitions": {"electron_barrier_eV": "The substrate's conduction edge less the Fermi level.", "hole_barrier_eV": "The Fermi level less the substrate's valence edge.", "work_of_separation_J_per_m2": "The energy to part the interface into two relaxed slabs, with the film still strained.", "shortest_distance_across_A": "The shortest distance between an atom of the substrate and one of the film.", "interface_dipole_eV": "How far joining raises the film's levels against the substrate's, from where a common vacuum level puts them.", "standard_errors": "Rough allowances for tied endings, a field in a slab, charge in r²SCAN's bands or a semimetal's gap on the k-mesh. They aren't statistical, and leave out the method's own error."}, "search": ["the learned potential PET-MAD, with D3's dispersion, relaxed 40 placings of 3 pairs of endings, and has a work of separation of 1.09 J/m² for this one", "TiO₂ ends, before relaxing and in one cell of its face, in O, Ti at 0.9 Å, O at 1.8 Å, O at 2.3 Å", "Pd₁₃Te₃ ends, before relaxing and in one cell of its face, in Pd₆Te, Pd at 0.3 Å, Pd₆Te₂ at 1.8 Å"], "other_endings": ["in the same DFT with Pd₁₃Te₃ ending in Pd₃Te, Pd₆Te at 1.7 Å, Pd at 1.9 Å (the cut goes through a plane of Pd₆Te₂, and leaves it partly filled, with Pd₃Te), which ranks 0.29 J/m² behind: electron barrier 0.48 eV, hole barrier 2.90 eV, dipole −0.72 eV and work of separation 0.59 J/m², with a bare work function of 4.76 eV for Pd₁₃Te₃ and Pd–O nearest across (its joined cell's furthest atom, of Te, moved 0.97 Å; less sure, for charge in r²SCAN's own bands and a rearranged bare slab)", "in the same DFT with Pd₁₃Te₃ ending in Pd₃Te, Pd₆Te at 1.6 Å, Pd at 1.8 Å (the cut goes through a plane of Pd₆Te₂, and leaves it partly filled, with Pd₃Te), which ranks 0.30 J/m² behind: electron barrier 0.49 eV, hole barrier 2.89 eV, dipole −0.74 eV and work of separation 0.58 J/m², with a bare work function of 4.75 eV for Pd₁₃Te₃ and Pd–O nearest across (its joined cell's furthest atom, of Te, moved 0.58 Å; less sure, for charge in r²SCAN's own bands)"], "bonding": "shortest distance across 2.16 Å (Pd–O, the film's atom first); contacts within 1.17 times their covalent radii and 0.7 Å of both atoms' shortest: Pd–O 7.4 per nm² at 2.16–2.27 Å, Pd–Ti 2.5 per nm² at 2.89 Å", "structure": {"cell_A": [[8.872, 0.0, 0.0], [0.0, 9.175, 0.0], [0.0, 0.0, 44.8]], "symbols": "O Ti O O Ti O O Ti O O Ti O O Ti O O Ti O O Ti O O Ti O O Ti O O Ti O O Ti O O Ti O O Ti O O Ti O O Ti O O Ti O O Ti O O Ti O O Ti O O Ti O O Ti O O Ti O O Ti O O Ti O O Ti O O Ti O O Ti O O Ti O O Ti O O Ti O O Ti O O Ti O O Ti O O Ti O O Ti O O Ti O O Ti O O Ti O O Ti O O Ti O O Ti O O Ti O O Ti O O Ti O O Ti O O Ti O O Ti O O Ti O Pd Pd Pd Pd Te Te Pd Pd Pd Pd Pd Pd Pd Pd Te Pd Pd Pd Pd Pd Te Te Pd Pd Pd Pd Pd Pd Pd Pd Te Pd Pd Pd Pd Pd Te Te Pd Pd Pd Pd Pd Pd Pd Pd Te Pd Pd Pd Pd Pd Te Te Pd Pd Pd Pd Pd Pd Pd Pd Te Pd", "substrate_atoms": 144, "positions_from_the_learned_potential_A": [[8.87, 1.71, 7.02], [1.48, 2.21, 7.99], [0.0, 3.41, 8.77], [1.48, 1.0, 9.36], [8.86, 9.14, 10.23], [1.48, 3.74, 11.13], [0.0, 1.45, 11.64], [1.48, 2.29, 12.55], [0.0, 3.19, 13.44], [1.48, 0.9, 13.94], [0.0, 0.0, 14.84], [1.48, 3.69, 15.74], [0.0, 1.4, 16.24], [1.48, 2.29, 17.13], [0.0, 3.19, 18.03], [1.48, 0.9, 18.53], [0.0, 0.0, 19.43], [1.48, 3.74, 20.35], [0.0, 1.44, 20.87], [1.49, 2.29, 21.71], [8.87, 3.32, 22.6], [1.47, 1.13, 23.22], [0.0, 9.17, 23.93], [1.46, 3.97, 24.96], [8.87, 6.3, 7.02], [1.48, 6.8, 7.99], [0.0, 8.0, 8.77], [1.48, 5.59, 9.36], [8.86, 4.55, 10.23], [1.48, 8.33, 11.13], [0.0, 6.04, 11.64], [1.48, 6.88, 12.55], [0.0, 7.78, 13.44], [1.48, 5.49, 13.94], [0.0, 4.59, 14.84], [1.48, 8.28, 15.74], [0.0, 5.98, 16.24], [1.48, 6.88, 17.13], [0.0, 7.78, 18.03], [1.48, 5.49, 18.53], [0.0, 4.59, 19.43], [1.48, 8.33, 20.36], [8.87, 6.03, 20.88], [1.48, 6.88, 21.73], [8.87, 7.91, 22.63], [1.48, 5.72, 23.23], [8.87, 4.55, 23.93], [1.48, 8.59, 24.97], [2.96, 1.71, 7.02], [4.43, 2.21, 7.99], [2.96, 3.41, 8.77], [4.44, 1.0, 9.36], [2.95, 9.14, 10.23], [4.44, 3.74, 11.13], [2.96, 1.45, 11.64], [4.44, 2.29, 12.55], [2.96, 3.19, 13.44], [4.44, 0.9, 13.94], [2.96, 0.0, 14.84], [4.44, 3.69, 15.74], [2.96, 1.4, 16.24], [4.44, 2.29, 17.13], [2.96, 3.19, 18.03], [4.44, 0.9, 18.53], [2.96, 0.0, 19.43], [4.44, 3.73, 20.36], [2.97, 1.44, 20.88], [4.44, 2.31, 21.73], [2.95, 3.32, 22.61], [4.44, 1.14, 23.27], [2.98, 9.14, 23.96], [4.44, 3.84, 24.91], [2.96, 6.3, 7.02], [4.43, 6.8, 7.99], [2.96, 8.0, 8.77], [4.44, 5.59, 9.36], [2.95, 4.55, 10.23], [4.44, 8.33, 11.13], [2.96, 6.04, 11.64], [4.44, 6.88, 12.55], [2.96, 7.78, 13.44], [4.44, 5.49, 13.94], [2.96, 4.59, 14.84], [4.44, 8.28, 15.74], [2.96, 5.98, 16.24], [4.44, 6.88, 17.13], [2.96, 7.78, 18.03], [4.44, 5.49, 18.53], [2.96, 4.59, 19.43], [4.44, 8.32, 20.36], [2.96, 6.02, 20.89], [4.43, 6.89, 21.73], [2.95, 7.9, 22.62], [4.43, 5.71, 23.27], [2.96, 4.55, 23.97], [4.44, 8.46, 24.94], [5.91, 1.71, 7.02], [7.39, 2.21, 7.99], [5.92, 3.41, 8.77], [7.39, 1.0, 9.36], [5.91, 9.14, 10.23], [7.39, 3.74, 11.13], [5.92, 1.45, 11.64], [7.39, 2.29, 12.55], [5.91, 3.19, 13.44], [7.39, 0.9, 13.94], [5.91, 0.0, 14.84], [7.39, 3.69, 15.74], [5.91, 1.4, 16.24], [7.39, 2.29, 17.13], [5.91, 3.19, 18.03], [7.39, 0.9, 18.53], [5.91, 0.0, 19.43], [7.39, 3.74, 20.35], [5.9, 1.44, 20.88], [7.4, 2.29, 21.71], [5.92, 3.32, 22.61], [7.39, 1.13, 23.22], [5.9, 9.14, 23.96], [7.41, 3.97, 24.96], [5.91, 6.3, 7.02], [7.39, 6.8, 7.99], [5.92, 8.0, 8.77], [7.39, 5.59, 9.36], [5.91, 4.55, 10.23], [7.39, 8.33, 11.13], [5.92, 6.04, 11.64], [7.39, 6.88, 12.55], [5.91, 7.78, 13.44], [7.39, 5.49, 13.94], [5.91, 4.59, 14.84], [7.39, 8.28, 15.74], [5.91, 5.98, 16.24], [7.39, 6.88, 17.13], [5.91, 7.78, 18.03], [7.39, 5.49, 18.53], [5.91, 4.59, 19.43], [7.39, 8.33, 20.36], [5.91, 6.02, 20.89], [7.39, 6.88, 21.72], [5.92, 7.9, 22.62], [7.39, 5.72, 23.23], [5.91, 4.55, 23.96], [7.39, 8.59, 24.97], [1.83, 7.05, 37.78], [7.05, 7.05, 37.78], [8.87, 0.07, 37.58], [0.0, 4.85, 37.58], [4.44, 4.64, 37.77], [4.43, 0.32, 37.77], [6.68, 2.46, 37.63], [2.19, 2.46, 37.63], [4.44, 2.48, 36.2], [4.44, 7.06, 36.33], [2.37, 4.87, 36.17], [6.5, 0.05, 36.18], [6.51, 4.87, 36.17], [2.36, 0.06, 36.17], [0.0, 2.46, 36.42], [0.0, 7.05, 35.87], [0.0, 4.46, 34.76], [8.87, 0.46, 34.76], [2.19, 2.47, 34.59], [6.69, 2.46, 34.59], [6.61, 7.05, 34.6], [2.27, 7.05, 34.6], [4.44, 0.34, 34.43], [4.44, 4.6, 34.43], [4.44, 7.06, 33.14], [0.0, 7.06, 33.0], [2.1, 0.06, 33.02], [6.77, 4.87, 33.02], [6.77, 0.05, 33.02], [2.11, 4.88, 33.02], [4.43, 2.47, 33.03], [0.0, 2.47, 32.86], [6.48, 2.45, 31.55], [2.39, 2.48, 31.54], [4.44, 4.75, 31.46], [4.43, 0.22, 31.45], [0.0, 0.13, 31.42], [0.0, 4.72, 31.46], [2.41, 7.06, 31.32], [6.47, 7.04, 31.32], [0.01, 6.98, 30.02], [8.87, 2.37, 29.86], [6.74, 0.31, 29.83], [2.15, 4.69, 29.9], [2.13, 0.33, 29.83], [6.73, 4.66, 29.9], [4.44, 7.26, 29.81], [4.43, 2.5, 29.68], [4.43, 0.08, 28.23], [4.44, 5.08, 28.49], [6.64, 7.13, 28.26], [2.25, 7.16, 28.27], [2.23, 2.53, 28.24], [6.63, 2.5, 28.25], [0.01, 4.71, 28.3], [0.0, 9.03, 28.16], [8.86, 2.3, 26.86], [4.44, 2.63, 26.77], [6.52, 4.77, 26.86], [2.21, 0.5, 26.72], [2.36, 4.81, 26.85], [6.65, 0.47, 26.73], [0.01, 6.79, 26.91], [4.44, 6.93, 26.52]], "relaxed_positions_A": [[8.87, 1.71, 7.02], [1.48, 2.21, 7.99], [0.0, 3.41, 8.77], [1.48, 1.0, 9.36], [8.86, 9.14, 10.23], [1.48, 3.74, 11.13], [0.0, 1.45, 11.64], [1.48, 2.29, 12.55], [0.0, 3.19, 13.44], [1.48, 0.9, 13.94], [0.0, 0.0, 14.84], [1.48, 3.69, 15.74], [0.0, 1.4, 16.24], [1.48, 2.29, 17.13], [0.0, 3.19, 18.03], [1.48, 0.9, 18.53], [0.0, 0.0, 19.43], [1.48, 3.72, 20.32], [-0.0, 1.43, 20.84], [1.49, 2.27, 21.71], [8.87, 3.3, 22.59], [1.48, 1.11, 23.19], [0.0, 9.16, 23.93], [1.46, 3.93, 24.96], [8.87, 6.3, 7.02], [1.48, 6.8, 7.99], [0.0, 8.0, 8.77], [1.48, 5.59, 9.36], [8.86, 4.55, 10.23], [1.48, 8.33, 11.13], [0.0, 6.04, 11.64], [1.48, 6.88, 12.55], [0.0, 7.78, 13.44], [1.48, 5.49, 13.94], [0.0, 4.59, 14.84], [1.48, 8.28, 15.74], [0.0, 5.98, 16.24], [1.48, 6.88, 17.13], [0.0, 7.78, 18.03], [1.48, 5.49, 18.53], [0.0, 4.59, 19.43], [1.48, 8.31, 20.33], [8.87, 6.01, 20.87], [1.48, 6.86, 21.74], [8.87, 7.89, 22.62], [1.48, 5.69, 23.22], [8.87, 4.52, 23.94], [1.47, 8.6, 24.97], [2.96, 1.71, 7.02], [4.43, 2.21, 7.99], [2.96, 3.41, 8.77], [4.44, 1.0, 9.36], [2.95, 9.14, 10.23], [4.44, 3.74, 11.13], [2.96, 1.45, 11.64], [4.44, 2.29, 12.55], [2.96, 3.19, 13.44], [4.44, 0.9, 13.94], [2.96, 0.0, 14.84], [4.44, 3.69, 15.74], [2.96, 1.4, 16.24], [4.44, 2.29, 17.13], [2.96, 3.19, 18.03], [4.44, 0.9, 18.53], [2.96, 0.0, 19.43], [4.44, 3.72, 20.33], [2.98, 1.42, 20.86], [4.44, 2.31, 21.75], [2.94, 3.31, 22.59], [4.44, 1.12, 23.26], [2.98, 9.13, 23.98], [4.44, 3.74, 24.83], [2.96, 6.3, 7.02], [4.43, 6.8, 7.99], [2.96, 8.0, 8.77], [4.44, 5.59, 9.36], [2.95, 4.55, 10.23], [4.44, 8.33, 11.13], [2.96, 6.04, 11.64], [4.44, 6.88, 12.55], [2.96, 7.78, 13.44], [4.44, 5.49, 13.94], [2.96, 4.59, 14.84], [4.44, 8.28, 15.74], [2.96, 5.98, 16.24], [4.44, 6.88, 17.13], [2.96, 7.78, 18.03], [4.44, 5.49, 18.53], [2.96, 4.59, 19.43], [4.44, 8.3, 20.34], [2.97, 6.0, 20.88], [4.44, 6.88, 21.76], [2.95, 7.89, 22.61], [4.44, 5.69, 23.27], [2.96, 4.53, 23.99], [4.44, 8.4, 24.9], [5.91, 1.71, 7.02], [7.39, 2.21, 7.99], [5.92, 3.41, 8.77], [7.39, 1.0, 9.36], [5.91, 9.14, 10.23], [7.39, 3.74, 11.13], [5.92, 1.45, 11.64], [7.39, 2.29, 12.55], [5.91, 3.19, 13.44], [7.39, 0.9, 13.94], [5.91, 0.0, 14.84], [7.39, 3.69, 15.74], [5.91, 1.4, 16.24], [7.39, 2.29, 17.13], [5.91, 3.19, 18.03], [7.39, 0.9, 18.53], [5.91, 0.0, 19.43], [7.39, 3.72, 20.32], [5.9, 1.42, 20.87], [7.39, 2.27, 21.71], [5.93, 3.31, 22.59], [7.4, 1.11, 23.19], [5.9, 9.13, 23.98], [7.42, 3.92, 24.96], [5.91, 6.3, 7.02], [7.39, 6.8, 7.99], [5.92, 8.0, 8.77], [7.39, 5.59, 9.36], [5.91, 4.55, 10.23], [7.39, 8.33, 11.13], [5.92, 6.04, 11.64], [7.39, 6.88, 12.55], [5.91, 7.78, 13.44], [7.39, 5.49, 13.94], [5.91, 4.59, 14.84], [7.39, 8.28, 15.74], [5.91, 5.98, 16.24], [7.39, 6.88, 17.13], [5.91, 7.78, 18.03], [7.39, 5.49, 18.53], [5.91, 4.59, 19.43], [7.39, 8.3, 20.33], [5.91, 6.0, 20.88], [7.39, 6.86, 21.74], [5.93, 7.89, 22.61], [7.4, 5.69, 23.22], [5.91, 4.53, 23.99], [7.41, 8.59, 24.97], [1.83, 7.07, 37.77], [7.05, 7.07, 37.78], [8.87, 0.09, 37.58], [0.0, 4.87, 37.58], [4.44, 4.66, 37.76], [4.43, 0.34, 37.77], [6.68, 2.48, 37.63], [2.19, 2.49, 37.63], [4.44, 2.5, 36.2], [4.43, 7.08, 36.33], [2.36, 4.89, 36.17], [6.5, 0.08, 36.17], [6.51, 4.89, 36.17], [2.36, 0.08, 36.17], [-0.0, 2.48, 36.41], [-0.0, 7.07, 35.87], [0.0, 4.48, 34.75], [8.87, 0.49, 34.75], [2.18, 2.49, 34.58], [6.69, 2.49, 34.58], [6.6, 7.07, 34.6], [2.26, 7.08, 34.6], [4.43, 0.36, 34.43], [4.44, 4.62, 34.43], [4.44, 7.08, 33.13], [-0.0, 7.08, 33.0], [2.1, 0.08, 33.02], [6.77, 4.89, 33.02], [6.76, 0.07, 33.02], [2.11, 4.9, 33.02], [4.43, 2.49, 33.03], [-0.0, 2.49, 32.86], [6.48, 2.47, 31.54], [2.39, 2.5, 31.54], [4.44, 4.77, 31.45], [4.43, 0.24, 31.43], [-0.0, 0.15, 31.39], [-0.0, 4.72, 31.45], [2.4, 7.08, 31.31], [6.48, 7.06, 31.31], [0.0, 6.96, 30.01], [8.86, 2.4, 29.87], [6.72, 0.34, 29.8], [2.14, 4.7, 29.86], [2.15, 0.37, 29.8], [6.73, 4.67, 29.86], [4.44, 7.27, 29.82], [4.43, 2.5, 29.66], [4.43, 0.08, 28.2], [4.44, 5.1, 28.47], [6.63, 7.16, 28.27], [2.26, 7.19, 28.27], [2.24, 2.56, 28.2], [6.61, 2.53, 28.2], [-0.0, 4.69, 28.26], [0.0, 9.03, 28.18], [8.86, 2.25, 26.88], [4.43, 2.72, 26.77], [6.52, 4.89, 26.8], [2.21, 0.49, 26.71], [2.35, 4.92, 26.79], [6.66, 0.46, 26.71], [0.01, 6.79, 26.91], [4.45, 6.94, 26.5]], "largest_force_eV_per_A": 0.051}, "notes_on_the_results": {"warnings": ["The Fermi level has reached r²SCAN's own conduction band, whose carriers hold it back, so the barriers are less sure. The edges are read just behind the relaxed atoms."]}, "run_times": ["structure search with the learned potential PET-MAD and D3 (208 atoms): 610 s on 16 vCPUs (AMD EPYC).", "r²SCAN+rVV10 potentials and edges of a bulk crystal in our DFT code (6 atoms): 4 s on 16 vCPUs (AMD EPYC).", "HSE06 band edges of a bulk crystal in our DFT code (6 atoms): 6 s on 16 vCPUs (AMD EPYC).", "r²SCAN+rVV10 relaxation of a slab in our DFT code, 7 runs (64 to 208 atoms): 54 to 1,191 s each on 16 vCPUs (AMD EPYC, Intel Xeon).", "r²SCAN+rVV10 single point of a slab in our DFT code, 3 runs (208 atoms): 371 to 855 s each on 60 vCPUs (Intel Xeon).", "r²SCAN+rVV10 single point of a slab in our DFT code, 4 runs (64 to 144 atoms): 88 to 137 s each on 16 vCPUs (AMD EPYC, Intel Xeon)."]}